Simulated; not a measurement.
{"material": "R-3m PdCoO₂(0001) on I4₁/amd ScPO₄(110)", "family": "metals on semiconductors and insulators", "design": {"substrate": "ScPO4", "film": "PdCoO2", "fit": 1}, "method": "One abrupt interface between two stoichiometric slabs in vacuum, at 0 K, with the film strained to the substrate. Indices are on the axes of each space group's standard setting. Each crystal was relaxed beforehand in r²SCAN+rVV10 in VASP. The learned potential PET-MAD ranked its faces and endings, and with D3 chose the arrangement, and but for magnetic metals and some other magnets set the film's thinning and inner displacements and each slab's far face, which DFT holds as they are. r²SCAN+rVV10 in our DFT code (PAW, 480 eV, dipole correction) relaxed up to 6 Å on each side of the interface, and the same atoms of each slab alone, for up to three pairs of endings. The values are those of the pair with the highest work of separation less the cost of its two cuts, which is the potential's less what the bare slabs gain in DFT. Band edges are those of the unstrained bulk crystals in HSE06, plus any spin–orbit shift from r²SCAN in VASP, lined up by the atoms' potentials in each slab's middle, and followed to the interface along any field there.", "check_against_measurements": {"summary": "The barriers were compared with published measurements on 249 pairs, whatever face was measured and with a pair's two barriers related by its measured gap, and were 0.45 eV off for electrons and 0.53 for holes (root mean square), with the largest misses on wide gaps. Their differences between two substrates under one metal beat predicting none, though for electrons only narrowly without the gaps of over 5 eV, but those between two metals on one substrate didn't: they were 0.44 eV off against 0.38, though 70% of those measured at 0.2 eV or more had the right sign. The works were compared with those of 62 pairs, mostly from liquid drops on ceramics or glass and then raised by 28% (the median by which the solid metals' calculated surface energies exceed their liquids' measured surface tensions), and were 0.76 J/m² too high on average, most of all on nitrides, SiC and diamond, and their differences were worse than predicting none (1.04 against 0.54 J/m²). The dipole is unchecked. Where two metals' barriers were calculated to differ by 0.65 eV or more, the measured difference was typically a third of that, so a ranking of metals is the calculation's, and may not hold in real contacts. The 25 electron barriers that were calculated at 0.6 eV or less, with 1.5 eV or more for holes, were 0.5 eV too low on average. About a fifth of the library was added after this comparison: most of its magnets, ordered alloys and semimetals, every crystal of over 24 atoms, and those with Pr, Nd or a noble gas. Eleven electron barriers with those metals, seven of them Cr's, were then 0.77 eV off, or 0.43 without Cr on BN, which was 2.2 eV too low. Three more were stopped unfinished.", "properties": {"electron barrier": {"bar": "missed, with an error in a change of substrate of 0.63 eV, against a bar of 0.40 and 1.31 for predicting no change", "least_change_taken_as_resolved": "0.65 eV"}, "hole barrier": {"bar": "missed, with an error in a change of substrate of 0.80 eV, against a bar of 0.40 and 1.71 for predicting no change", "least_change_taken_as_resolved": "0.8 eV"}}, "failed": {"a barrier's change between two metals on one substrate": "an error of 0.44 eV, against a bar of 0.40 and 0.38 for predicting no change", "work of separation": "an error in a change of 1.04 J/m², against a bar of 0.45 and 0.54 for predicting no change"}}, "known_limit": "Against measurements of liquid metals on crystals with a gap, this method's works of separation did worse than predicting no change. They are those of ideal, clean faces, and can be many times the measured ones, above all on diamond, SiC and nitrides.", "warnings": ["Nothing tests how far the two crystals would react in time, or whether this interface could be grown. Other faces, endings or oxygen contents can give very different values."], "substrate": {"formula": "ScPO4", "space_group": "I4_1/amd", "lattice_lengths_A": [6.562, 6.562, 5.797], "face": "(110)", "cells_in_the_ending": 1, "outer_planes_before_relaxing": "O₂, ScP at 0.8 Å, O₂ at 1.7 Å, O₂ at 2.3 Å", "on_the_relaxed_bare_face": "each element's outermost atom lies at a depth of 0.0 Å for O, 0.8 Å for P and 1.0 Å for Sc", "hse06_gap_eV": 6.71, "r2scan_rvv10_gap_without_spin_orbit_coupling_eV": 5.22, "spin_orbit_coupling_included": false, "bare_ionisation_energy_eV": 9.3, "bare_electron_affinity_eV": 2.59}, "film": {"formula": "PdCoO2", "space_group": "R-3m", "lattice_lengths_A": [2.817, 2.817, 17.74], "face": "(0001)", "cells_in_the_ending": 1, "outer_planes_before_relaxing": "Pd, O at 2.0 Å, Co at 3.0 Å", "on_the_relaxed_bare_face": "each element's outermost atom lies at a depth of 0.0 Å for Pd, 2.1 Å for O and 3.0 Å for Co", "note": "The lattice lengths are the unstrained crystal's, and the bare levels the strained film's.", "bare_work_function_eV": 4.6}, "fit": "4 cells of PdCoO₂(0001) on 1 of ScPO₄(110), with [11-20] along [1-1-1], in 26.9 Å² and 80 atoms; the film is strained by +2.9% and −4.9% in the plane and +0.7% along its normal", "values": {"electron_barrier_eV": 2.83, "hole_barrier_eV": 3.88, "work_of_separation_J_per_m2": 1.71, "shortest_distance_across_A": 2.04, "interface_dipole_eV": -0.82}, "standard_errors": {}, "definitions": {"electron_barrier_eV": "The substrate's conduction edge less the Fermi level.", "hole_barrier_eV": "The Fermi level less the substrate's valence edge.", "work_of_separation_J_per_m2": "The energy to part the interface into two relaxed slabs, with the film still strained.", "shortest_distance_across_A": "The shortest distance between an atom of the substrate and one of the film.", "interface_dipole_eV": "How far joining raises the film's levels against the substrate's, from where a common vacuum level puts them."}, "search": ["the learned potential PET-MAD, with D3's dispersion, relaxed 32 placings of 2 pairs of endings, and has a work of separation of 1.61 J/m² for this one", "ScPO₄ ends, before relaxing and in one cell of its face, in O₂, ScP at 0.8 Å, O₂ at 1.7 Å, O₂ at 2.3 Å", "PdCoO₂ ends, before relaxing and in one cell of its face, in Pd, O at 2.0 Å, Co at 3.0 Å"], "other_endings": ["in the same DFT with PdCoO₂ ending in O, Co at 1.0 Å, O at 1.9 Å, which ranks 1.39 J/m² behind: electron barrier 4.96 eV, hole barrier 1.75 eV, dipole +0.35 eV and work of separation 0.36 J/m², with a bare work function of 7.90 eV for PdCoO₂ and O–O nearest across (its joined cell's furthest atom, of O, moved 0.19 Å)"], "bonding": "shortest distance across 2.04 Å (Pd–O, the film's atom first); contacts within 1.17 times their covalent radii and 0.7 Å of both atoms' shortest: Pd–O 7.4 per nm² at 2.04 Å, Pd–Sc 7.4 per nm² at 2.91–2.92 Å", "structure": {"cell_A": [[5.471, 0.0, 0.0], [-2.4, 4.917, 0.0], [0.0, 0.0, 43.2]], "symbols": "O O Sc P O O O O Sc P O O O O Sc P O O O O Sc P O O O O Sc P O O O O Sc P O O O O Sc P O O O O Sc P O O O Co O Pd O Co O Pd O Co O Pd O Co O Pd O Co O Pd O Co O Pd O Co O Pd O Co O Pd", "substrate_atoms": 48, "positions_from_the_learned_potential_A": [[4.25, 1.14, 6.74], [-1.17, 3.77, 6.73], [0.33, 4.91, 7.75], [4.27, 2.46, 7.52], [2.99, 2.19, 8.41], [0.07, 2.74, 8.42], [1.24, 0.35, 9.14], [1.83, 4.57, 9.15], [1.54, 2.46, 9.93], [5.47, 0.0, 9.98], [-0.18, 1.27, 10.81], [3.25, 3.64, 10.81], [0.52, 3.65, 11.44], [2.55, 1.27, 11.44], [4.27, 2.46, 12.28], [2.74, 0.0, 12.28], [-0.89, 4.54, 13.12], [3.96, 0.38, 13.12], [2.76, 2.84, 13.76], [0.31, 2.08, 13.76], [0.0, 0.0, 14.6], [1.54, 2.46, 14.6], [1.34, 3.73, 15.44], [1.73, 1.19, 15.44], [4.47, 1.19, 16.08], [-1.4, 3.73, 16.08], [2.74, 0.0, 16.92], [-1.2, 2.46, 16.92], [3.05, 2.08, 17.76], [0.03, 2.84, 17.76], [1.23, 0.38, 18.4], [1.85, 4.54, 18.4], [1.54, 2.46, 19.24], [0.0, 0.0, 19.24], [-0.19, 1.26, 20.1], [3.26, 3.65, 20.1], [0.54, 3.65, 20.76], [2.53, 1.27, 20.76], [4.27, 2.46, 21.53], [2.74, 0.0, 21.59], [-0.89, 4.52, 22.43], [3.96, 0.39, 22.43], [2.78, 2.87, 23.06], [0.29, 2.05, 23.07], [0.0, 0.0, 23.87], [1.54, 2.46, 23.88], [1.29, 3.76, 24.67], [1.78, 1.16, 24.67], [-0.4, 2.81, 36.47], [1.0, 3.64, 35.59], [2.4, 4.48, 34.58], [2.41, 4.47, 32.62], [2.42, 4.47, 30.62], [-0.47, 2.84, 29.65], [0.92, 3.69, 28.68], [0.99, 3.71, 26.7], [2.34, 2.81, 36.47], [-1.73, 3.64, 35.59], [-0.34, 4.48, 34.58], [-0.33, 4.47, 32.62], [-0.31, 4.47, 30.62], [2.27, 2.85, 29.65], [3.66, 3.68, 28.71], [-1.77, 3.68, 26.55], [0.8, 0.35, 36.47], [2.2, 1.18, 35.59], [3.6, 2.02, 34.58], [3.61, 2.01, 32.62], [3.61, 2.01, 30.62], [0.73, 0.38, 29.65], [2.13, 1.23, 28.68], [2.09, 1.21, 26.7], [3.54, 0.35, 36.47], [-0.53, 1.18, 35.59], [0.86, 2.02, 34.58], [0.87, 2.01, 32.62], [0.89, 2.01, 30.62], [3.47, 0.39, 29.65], [4.86, 1.23, 28.71], [4.84, 1.23, 26.55]], "relaxed_positions_A": [[4.25, 1.14, 6.74], [-1.17, 3.77, 6.73], [0.33, 4.91, 7.75], [4.27, 2.46, 7.52], [2.99, 2.19, 8.41], [0.07, 2.74, 8.42], [1.24, 0.35, 9.14], [1.83, 4.57, 9.15], [1.54, 2.46, 9.93], [5.47, 0.0, 9.98], [-0.18, 1.27, 10.81], [3.25, 3.64, 10.81], [0.52, 3.65, 11.44], [2.55, 1.27, 11.44], [4.27, 2.46, 12.28], [2.74, 0.0, 12.28], [-0.89, 4.54, 13.12], [3.96, 0.38, 13.12], [2.76, 2.84, 13.76], [0.31, 2.08, 13.76], [0.0, 0.0, 14.6], [1.54, 2.46, 14.6], [1.34, 3.73, 15.44], [1.73, 1.19, 15.44], [4.47, 1.19, 16.08], [-1.4, 3.73, 16.08], [2.74, 0.0, 16.92], [-1.2, 2.46, 16.92], [3.05, 2.08, 17.76], [0.03, 2.84, 17.76], [1.23, 0.38, 18.4], [1.85, 4.54, 18.4], [1.54, 2.46, 19.24], [0.0, 0.0, 19.24], [-0.2, 1.27, 20.08], [3.27, 3.64, 20.08], [0.54, 3.65, 20.73], [2.53, 1.27, 20.73], [4.27, 2.46, 21.55], [2.74, -0.0, 21.58], [-0.89, 4.52, 22.41], [3.96, 0.4, 22.41], [2.77, 2.87, 23.03], [0.3, 2.04, 23.04], [0.0, 0.0, 23.91], [1.54, 2.46, 23.85], [1.28, 3.75, 24.66], [1.8, 1.17, 24.65], [-0.41, 2.82, 36.46], [0.99, 3.65, 35.58], [2.38, 4.49, 34.57], [2.39, 4.48, 32.61], [2.4, 4.47, 30.61], [-0.48, 2.85, 29.63], [0.91, 3.69, 28.65], [1.0, 3.7, 26.68], [2.32, 2.82, 36.46], [-1.75, 3.65, 35.58], [-0.36, 4.49, 34.57], [-0.35, 4.48, 32.61], [-0.34, 4.47, 30.61], [2.26, 2.86, 29.63], [3.65, 3.69, 28.68], [-1.75, 3.69, 26.48], [0.78, 0.36, 36.46], [2.19, 1.19, 35.58], [3.58, 2.03, 34.57], [3.59, 2.02, 32.61], [3.6, 2.02, 30.61], [0.71, 0.39, 29.64], [2.12, 1.23, 28.65], [2.08, 1.21, 26.68], [3.52, 0.36, 36.46], [-0.55, 1.19, 35.58], [0.84, 2.03, 34.57], [0.85, 2.02, 32.61], [0.87, 2.01, 30.61], [3.46, 0.4, 29.64], [4.85, 1.22, 28.67], [4.83, 1.22, 26.48]], "largest_force_eV_per_A": 0.036}, "run_times": ["structure search with the learned potential PET-MAD and D3 (80 atoms): 203 s on 16 vCPUs (AMD EPYC).", "r²SCAN+rVV10 potentials and edges of a bulk crystal in our DFT code (12 atoms): 5 s on 16 vCPUs (AMD EPYC).", "HSE06 band edges of a bulk crystal in our DFT code (12 atoms): 14 s on 16 vCPUs (AMD EPYC).", "r²SCAN+rVV10 relaxation of a slab in our DFT code, 5 runs (32 to 80 atoms): 49 to 369 s each on 16 vCPUs (Intel Xeon).", "r²SCAN+rVV10 single point of a slab in our DFT code, 5 runs (32 to 80 atoms): 60 to 663 s each on 16 vCPUs (Intel Xeon)."]}